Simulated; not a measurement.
{"series": "Adsorption of HBr on fluorinated crystalline oxides, beyond DFT", "what_changes": "the oxide", "about": "These values are gathered from the members' own records, and the series may have further members that aren't given here. A pair of members is compared in the methods that have both. The methods disagree on it if two put it in opposite orders, each by more than any stated margin, and it's otherwise too close to tell if one is within that margin. Signs are counted likewise. A percentage is null where the mean size is within the margin. Agreement between methods doesn't show that they're right.", "quantities": [{"quantity": "adsorption energy, in eV", "methods_and_checks": ["Plane-wave PAW DFT, with one adsorbate in a periodic slab's cell. A learned potential proposed the poses, r²SCAN+rVV10 relaxed the best, and the other functionals took its lowest structure, which they relaxed again on metals and left as it was elsewhere, so another form may be lower in them. Each value is for the lowest structure found in which the adsorbate stays whole, counted from the clean slab and the free adsorbate, and is negative for binding. A member that reacted in every start, or in effect in its lowest structure, is missing. Reactions weren't searched for and no barrier was calculated, so a member with no remark on a lower product may be only metastable too. Members can also differ in their cell, as each one's coverage shows, and unlike surfaces in their slab's thickness and in how fully they're ended. The methods beyond DFT are single points on r²SCAN+rVV10's structures. The RPA takes the whole slab and PBEsol's orbitals, and rSE adds renormalised single excitations. A CCSD(T)-corrected value is RPA+rSE's on the slab, or failing that r²SCAN+rVV10's, plus CCSD(T)'s difference from it on a capped cluster."], "members": [{"member": "fluorinated α-Al₂O₃(0001), with 15.3 bridging F per nm²", "note": "0.7 per nm²; no bond to the surface; in r²SCAN+rVV10 its class is unchecked against measurements; in RPA+rSE its class is unchecked against measurements", "RPA+rSE": -0.13, "RPA": -0.1, "r²SCAN+rVV10": -0.16, "rev-vdW-DF2": -0.13, "RPBE-D3": -0.17, "HSE06-D3": -0.21, "ωB97M-V": -0.16}, {"member": "fluorinated monoclinic HfO₂(-111), with 18.3 F per nm²", "note": "0.8 per nm²; Br partly bonded to the surface's Hf at 3.38 Å; counted from a metastable form of the clean slab; in r²SCAN+rVV10 its class is unchecked against measurements; in RPA+rSE its class is unchecked against measurements", "RPA+rSE": -0.36, "RPA": -0.27, "r²SCAN+rVV10": -0.37, "rev-vdW-DF2": -0.25, "RPBE-D3": -0.14, "HSE06-D3": -0.39, "ωB97M-V": -0.38}], "agreement": {"margin": 0.05, "all methods": {"on_each_member's_sign": {"agree": 2, "disagree": 0}, "on_each_pair's_order": {"agree": 0, "disagree": 0, "too_close_to_tell": 1}}, "RPA against RPA+rSE": {"on_each_member's_sign": {"agree": 2, "disagree": 0}, "on_each_pair's_order": {"agree": 1, "disagree": 0}, "mean_difference": 0.06, "mean_absolute_difference_as_percent_of_the_mean_size": 24.5, "mean_absolute_difference_in_changes_between_members_as_percent_of_their_mean_size": 26.1}, "r²SCAN+rVV10 against RPA+rSE": {"on_each_member's_sign": {"agree": 2, "disagree": 0}, "on_each_pair's_order": {"agree": 1, "disagree": 0}, "mean_difference": -0.02, "mean_absolute_difference_as_percent_of_the_mean_size": 8.2, "mean_absolute_difference_in_changes_between_members_as_percent_of_their_mean_size": 8.7}, "rev-vdW-DF2 against RPA+rSE": {"on_each_member's_sign": {"agree": 2, "disagree": 0}, "on_each_pair's_order": {"agree": 1, "disagree": 0}, "mean_difference": 0.055, "mean_absolute_difference_as_percent_of_the_mean_size": 22.4, "mean_absolute_difference_in_changes_between_members_as_percent_of_their_mean_size": 47.8}, "RPBE-D3 against RPA+rSE": {"on_each_member's_sign": {"agree": 2, "disagree": 0}, "on_each_pair's_order": {"agree": 0, "disagree": 0, "too_close_to_tell": 1}, "mean_difference": 0.09, "mean_absolute_difference_as_percent_of_the_mean_size": 53.1, "mean_absolute_difference_in_changes_between_members_as_percent_of_their_mean_size": 113.0}, "HSE06-D3 against RPA+rSE": {"on_each_member's_sign": {"agree": 2, "disagree": 0}, "on_each_pair's_order": {"agree": 1, "disagree": 0}, "mean_difference": -0.055, "mean_absolute_difference_as_percent_of_the_mean_size": 22.4, "mean_absolute_difference_in_changes_between_members_as_percent_of_their_mean_size": 21.7}, "ωB97M-V against RPA+rSE": {"on_each_member's_sign": {"agree": 2, "disagree": 0}, "on_each_pair's_order": {"agree": 1, "disagree": 0}, "mean_difference": -0.025, "mean_absolute_difference_as_percent_of_the_mean_size": 10.2, "mean_absolute_difference_in_changes_between_members_as_percent_of_their_mean_size": 4.3}}}]}